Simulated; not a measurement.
{"series": "On the (111) face of a bixbyite oxide, BF₃ hands one F to a metal atom, while the rest of it bonds to an O atom", "what_changes": "the compound", "about": "These values are gathered from the members' own records, and the series may have further members that aren't given here. A pair of members is compared in the methods that have both. The methods disagree on it if two put it in opposite orders, each by more than any stated margin, and it's otherwise too close to tell if one is within that margin. Signs are counted likewise. A percentage is null where the mean size is within the margin. Agreement between methods doesn't show that they're right.", "quantities": [{"quantity": "the adsorption energy, in eV", "methods_and_checks": ["A model of a step in thermal atomic layer etching. Materials and reagents are varied systematically, so this pair needn't be a known or workable etch. A star marks what is bound to the surface. Each gas is the one written molecule, though some would condense or form dimers, as those of Al and Ga do strongly. Plane-wave PAW DFT on slabs in the DFT code, with no zero-point terms. A learned potential proposed the structures, r²SCAN+rVV10 converged them, and any other method is a single point on those. This sort of step hasn't been checked against measurements on surfaces. RPBE has no dispersion term, so can put a state that dispersion binds, as it does a large adsorbed molecule, far too high. The methods' agreement is therefore also counted without it. A search with twice the effort and another seed led DFT to a highest saddle or a product over 0.1 eV lower in 8 of 28 repeated cases (by up to 1.19 eV), and to another sort of outcome in 3. On bare oxides alone, it found a lower one in 4 of 7. Products in which the halogen has also taken the site of one of the surface's O weren't sought, so the series leave out the few that turned up. "], "members": [{"member": "In₂O₃", "note": "O* + BF₃ → O–BF₂* + F*. The gas is bound as an adduct, by its B to the surface's O. The ligand lands beside the reacting atom.", "r²SCAN+rVV10": -2.08, "HSE06-D3(BJ)": -2.03, "rev-vdW-DF2": -1.65, "RPBE": -0.97, "ωB97M-V": -2.14}, {"member": "Y₂O₃", "note": "O* + BF₃ → O–BF₂* + F*. The gas is bound as an adduct, by its B to the surface's O. The ligand lands beside the reacting atom.", "r²SCAN+rVV10": -2.94, "HSE06-D3(BJ)": -2.93, "rev-vdW-DF2": -2.62, "RPBE": -1.99, "ωB97M-V": -2.97}], "agreement": {"margin": 0.03, "all methods but RPBE": {"on_each_member's_sign": {"agree": 2, "disagree": 0}, "on_each_pair's_order": {"agree": 1, "disagree": 0}}, "all methods": {"on_each_member's_sign": {"agree": 2, "disagree": 0}, "on_each_pair's_order": {"agree": 1, "disagree": 0}}, "HSE06-D3(BJ) against r²SCAN+rVV10": {"on_each_member's_sign": {"agree": 2, "disagree": 0}, "on_each_pair's_order": {"agree": 1, "disagree": 0}, "mean_difference": 0.03, "mean_absolute_difference_as_percent_of_the_mean_size": 1.2, "mean_absolute_difference_in_changes_between_members_as_percent_of_their_mean_size": 4.7}, "rev-vdW-DF2 against r²SCAN+rVV10": {"on_each_member's_sign": {"agree": 2, "disagree": 0}, "on_each_pair's_order": {"agree": 1, "disagree": 0}, "mean_difference": 0.375, "mean_absolute_difference_as_percent_of_the_mean_size": 14.9, "mean_absolute_difference_in_changes_between_members_as_percent_of_their_mean_size": 12.8}, "ωB97M-V against r²SCAN+rVV10": {"on_each_member's_sign": {"agree": 2, "disagree": 0}, "on_each_pair's_order": {"agree": 1, "disagree": 0}, "mean_difference": -0.045, "mean_absolute_difference_as_percent_of_the_mean_size": 1.8, "mean_absolute_difference_in_changes_between_members_as_percent_of_their_mean_size": 3.5}, "RPBE against r²SCAN+rVV10": {"on_each_member's_sign": {"agree": 2, "disagree": 0}, "on_each_pair's_order": {"agree": 1, "disagree": 0}, "mean_difference": 1.03, "mean_absolute_difference_as_percent_of_the_mean_size": 41.0, "mean_absolute_difference_in_changes_between_members_as_percent_of_their_mean_size": 18.6}}}, {"quantity": "the reaction energy, in eV", "methods_and_checks": ["A model of a step in thermal atomic layer etching. Materials and reagents are varied systematically, so this pair needn't be a known or workable etch. A star marks what is bound to the surface. Each gas is the one written molecule, though some would condense or form dimers, as those of Al and Ga do strongly. Plane-wave PAW DFT on slabs in the DFT code, with no zero-point terms. A learned potential proposed the structures, r²SCAN+rVV10 converged them, and any other method is a single point on those. This sort of step hasn't been checked against measurements on surfaces. RPBE has no dispersion term, so can put a state that dispersion binds, as it does a large adsorbed molecule, far too high. The methods' agreement is therefore also counted without it. A search with twice the effort and another seed led DFT to a highest saddle or a product over 0.1 eV lower in 8 of 28 repeated cases (by up to 1.19 eV), and to another sort of outcome in 3. On bare oxides alone, it found a lower one in 4 of 7. Products in which the halogen has also taken the site of one of the surface's O weren't sought, so the series leave out the few that turned up. "], "members": [{"member": "In₂O₃", "note": "O* + BF₃ → O–BF₂* + F*. It's to the lowest product that was found, and not the path's own. In that product the ligand is mainly on another metal atom than the reacting one.", "r²SCAN+rVV10": -1.99, "HSE06-D3(BJ)": -1.84, "rev-vdW-DF2": -1.64, "RPBE": -1.06, "ωB97M-V": -2.03}, {"member": "Y₂O₃", "note": "O* + BF₃ → O–BF₂* + F*. The ligand lands beside the reacting atom.", "r²SCAN+rVV10": -2.95, "HSE06-D3(BJ)": -2.83, "rev-vdW-DF2": -2.69, "RPBE": -2.17, "ωB97M-V": -3.01}], "agreement": {"margin": 0.03, "all methods but RPBE": {"on_each_member's_sign": {"agree": 2, "disagree": 0}, "on_each_pair's_order": {"agree": 1, "disagree": 0}}, "all methods": {"on_each_member's_sign": {"agree": 2, "disagree": 0}, "on_each_pair's_order": {"agree": 1, "disagree": 0}}, "HSE06-D3(BJ) against r²SCAN+rVV10": {"on_each_member's_sign": {"agree": 2, "disagree": 0}, "on_each_pair's_order": {"agree": 1, "disagree": 0}, "mean_difference": 0.135, "mean_absolute_difference_as_percent_of_the_mean_size": 5.5, "mean_absolute_difference_in_changes_between_members_as_percent_of_their_mean_size": 3.1}, "rev-vdW-DF2 against r²SCAN+rVV10": {"on_each_member's_sign": {"agree": 2, "disagree": 0}, "on_each_pair's_order": {"agree": 1, "disagree": 0}, "mean_difference": 0.305, "mean_absolute_difference_as_percent_of_the_mean_size": 12.3, "mean_absolute_difference_in_changes_between_members_as_percent_of_their_mean_size": 9.4}, "ωB97M-V against r²SCAN+rVV10": {"on_each_member's_sign": {"agree": 2, "disagree": 0}, "on_each_pair's_order": {"agree": 1, "disagree": 0}, "mean_difference": -0.05, "mean_absolute_difference_as_percent_of_the_mean_size": 2.0, "mean_absolute_difference_in_changes_between_members_as_percent_of_their_mean_size": 2.1}, "RPBE against r²SCAN+rVV10": {"on_each_member's_sign": {"agree": 2, "disagree": 0}, "on_each_pair's_order": {"agree": 1, "disagree": 0}, "mean_difference": 0.855, "mean_absolute_difference_as_percent_of_the_mean_size": 34.6, "mean_absolute_difference_in_changes_between_members_as_percent_of_their_mean_size": 15.6}}}]}